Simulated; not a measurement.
{"formula": "BaZr2O5", "space_group": "C2/m", "property": "Bader charges", "method": {"name": "r²SCAN, with Bader's analysis of the density", "program": "our DFT code", "known_error": "In our tests on over 100 crystals, our DFT code's and VASP's mean charges of an element differed by 0.01 e in the median, and by about 0.3 e at most, in perchlorates, where our DFT code's match a calculation with all the electrons."}, "notes": ["Sites are numbered by element in the order of the structure's list, and are given only where an element's atoms differ by 0.05 e or more.", "A Bader charge is not an oxidation state: in a salt it's usually smaller, and in an alloy it also counts how the atoms share the space.", "Our own script averages the atoms' charges, and gives any maximum of the density on a bond between two like atoms of a non-metal or metalloid to those atoms.", "The remaining notes are on the crystal's structure and ground state.", "The gap in r²SCAN is typically 20 to 30% too narrow, by our tests."], "structure": {"cell": {"a": 18.38, "b": 4.127, "c": 9.874, "beta": 102.17}, "sites": [["Ba", "2a", 0, 0, 0], ["Ba", "4i", 0.1494, 0, 0.5028], ["Zr", "4i", 0.2924, 0, 0.1292], ["Zr", "4i", 0.3421, 0, 0.8159], ["Zr", "4i", 0.4624, 0, 0.2915], ["O", "2d", 0, 0.5, 0.5], ["O", "4i", 0.0379, 0, 0.7231], ["O", "4i", 0.1765, 0, 0.1629], ["O", "4i", 0.2377, 0, 0.8991], ["O", "4i", 0.2983, 0, 0.6196], ["O", "4i", 0.35, 0, 0.3198], ["O", "4i", 0.3873, 0, 0.0617], ["O", "4i", 0.4497, 0, 0.8111]], "relaxed_in": "r²SCAN", "starting_structure": "a guess, made by putting other elements into another crystal's structure, and relaxing or resizing it with learned potentials"}, "values": {"mean_charges_e": {"Ba": 1.62, "Zr": 2.61, "O": -1.37}, "charges_of_unlike_sites_e": {"Zr1": 2.61, "Zr2": 2.59, "Zr3": 2.64, "O1": -1.36, "O2": -1.37, "O3": -1.39, "O4": -1.4, "O5": -1.35, "O6": -1.35, "O7": -1.37, "O8": -1.37}, "mean_basin_volumes_Å3": {"Ba": 24.5, "Zr": 10.4, "O": 15.3}}, "ground_state": {"method": "r²SCAN", "program": "our DFT code", "energy_above_hull_meV_per_atom": 88, "magnetic_order": "none"}, "run_times": {"this_property": ["Our DFT code, r²SCAN single point with Bader charges (24 atoms, 120 k-points): 15 s on 16 vCPUs (AMD EPYC)."]}}